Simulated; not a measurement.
{"series": "Pairs of an interstitial N with a defect on a site of Si in 4H-SiC, at the charge +2", "what_changes": "the partner", "about": "These values are gathered from the members' own records, and the series may have further members that aren't given here. A pair of members is compared in the methods that have both. The methods disagree on it if two put it in opposite orders, each by more than any stated margin, and it's otherwise too close to tell if one is within that margin. Signs are counted likewise. A percentage is null where the mean size is within the margin. Agreement between methods doesn't show that they're right.", "quantities": [{"quantity": "the relaxation volume with the Fermi level tied to the conduction band's edge, in Å³", "methods_and_checks": ["Plane-wave PAW DFT, from supercells' stresses, with each method on its own lattice. Against measurements, and as a share of their mean size, HSE06 missed the volumes of 12 dopants in Si, Ge, GaAs and diamond by 20% on average, the pressure shifts of 16 levels in Si, Ge, GaAs and InP by 19%, and the traceless dipoles of 6 defects in Si and diamond by 26%, with every clear sign right. Most of those levels' shifts are largely the band's own. No other host was checked, and so no oxide or nitride."], "members": [{"member": "As on a site of Si", "note": "In the search this pair lay above its separated parts at every Fermi level, so it isn't bound, and would last only while they can't move.", "HSE06": 13.4, "DD-r²SCAN": 13.6, "r²SCAN": 13.9}, {"member": "P on a site of Si", "note": "In the search this pair lay above its separated parts at every Fermi level, so it isn't bound, and would last only while they can't move.", "HSE06": 8.8, "DD-r²SCAN": 9.1, "r²SCAN": 9.2}], "agreement": {"margin": 0.7, "all methods": {"on_each_member's_sign": {"agree": 2, "disagree": 0}, "on_each_pair's_order": {"agree": 1, "disagree": 0}}, "DD-r²SCAN against HSE06": {"on_each_member's_sign": {"agree": 2, "disagree": 0}, "on_each_pair's_order": {"agree": 1, "disagree": 0}, "mean_difference": 0.25, "mean_absolute_difference_as_percent_of_the_mean_size": 2.3, "mean_absolute_difference_in_changes_between_members_as_percent_of_their_mean_size": 2.2}, "r²SCAN against HSE06": {"on_each_member's_sign": {"agree": 2, "disagree": 0}, "on_each_pair's_order": {"agree": 1, "disagree": 0}, "mean_difference": 0.45, "mean_absolute_difference_as_percent_of_the_mean_size": 4.1, "mean_absolute_difference_in_changes_between_members_as_percent_of_their_mean_size": 2.2}}}]}